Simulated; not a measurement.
{"formula": "BaRh5As2", "space_group": "Immm", "property": "orbital make-up of the electronic states", "method": {"name": "r²SCAN, with Löwdin's projections of the states", "program": "our DFT code", "known_error": "In our tests on 61 crystals, our DFT code and VASP agreed within 0.05 eV on a centre and 1 point on a share nine times in ten, but another choice of orbitals often changes a share by 10 to 60% of itself, and typically moves a centre by 0.1 eV, or by 0.3 for an early metal's d and 0.7 for a metal's p."}, "notes": ["Our DFT code projects the states on free atoms' orbitals, made orthogonal by Löwdin's method, and our own script averages over energy, so counts and shares are approximate.", "A shell's centre is the mean energy of the middle 80% of its filled states, over all its element's atoms, and its marks are the means around their 10% and 90% points. Its count includes its share of the bonds, so a formally empty shell has one too.", "Energies are from the Fermi level, and states are counted down to −12 eV, or −17 for Ba 5p, As 4s and As 4p. A shell may have gaps between its marks, so its centre is a mean and needn't be a level. Weight in a distant band can pull a mark far out, and the centre too.", "Densities of states are of both spins, and are converged to about 5%, except beside narrow peaks and in dips. Those at the Fermi level are averaged over about 0.1 eV, so beside a steep edge they take in its tail.", "The rest of the states lies in shells that aren't named, such as most elements' outer s, or in no orbital, as between the atoms. Most metals' empty p shells aren't projected on, so their neighbours' counts and shares take in part of that weight.", "The empty d shell of Ba is projected on for the shares, and not for the counts.", "The d shell of Ba is wide enough to take in part of the neighbours' states, so its weight at the Fermi level can be too high.", "These states are calculated without spin–orbit coupling, which would split Ba 5p."], "values": {"filled_shells": {"Ba 5p": {"electrons_per_atom": 5.9, "centre_eV": -12.98, "lower_mark_eV": -13.7, "upper_mark_eV": -11.2}, "Rh 4d": {"electrons_per_atom": 8.4, "centre_eV": -2.3, "lower_mark_eV": -4.7, "upper_mark_eV": -0.7}, "As 4s": {"electrons_per_atom": 1.6, "centre_eV": -12.25, "lower_mark_eV": -13.6, "upper_mark_eV": -6.8}, "As 4p": {"electrons_per_atom": 3.4, "centre_eV": -4.92, "lower_mark_eV": -6.2, "upper_mark_eV": -1.8}}, "states_at_the_fermi_level_per_eV_per_atom": 0.45, "mean_states_per_eV_per_atom_in_ranges_from_the_fermi_level": {"−1.5 to 0 eV": 1.28, "−0.3 to 0 eV": 0.54, "0 to 0.3 eV": 0.51, "0 to 1.5 eV": 0.51}, "shares_at_the_fermi_level_percent": {"Rh 4d": 74, "As 4p": 11, "Ba 5d": 4, "As 4s": 2, "the rest": 8}, "states_at_the_fermi_level_per_eV_per_atom_of_its_element": {"Ba 5d": 0.16, "Rh 4d": 0.53, "As 4s": 0.029, "As 4p": 0.21}}, "structure": {"cell": {"a": 3.974, "b": 7.027, "c": 9.984}, "sites": [["Ba", "2a", 0, 0, 0], ["Rh", "2d", 0.5, 0, 0.5], ["Rh", "8l", 0, 0.1924, 0.3464], ["As", "4j", 0.5, 0, 0.2643]], "relaxed_in": "r²SCAN", "starting_structure": "a guess, made by putting other elements into a known structure and scaling its cell"}, "ground_state": {"method": "r²SCAN", "program": "our DFT code", "energy_above_hull_meV_per_atom": 62, "magnetic_order": "none"}, "notes_on_the_results": {"notes": ["Within 1.5 eV of the Fermi level the density of states, per eV and atom and averaged over about 0.1 eV, is highest (1.85) at −1.45 eV. Within 1.5 eV of the Fermi level it is lowest (0.37) at +0.85 eV."]}, "run_times": {"this_property": ["Our DFT code, r²SCAN single point with density of states, 2 runs (8 atoms, 10×10×10 k-mesh, 19×19×19 k-mesh for the density of states): 51 to 78 s each on 16 vCPUs (AMD EPYC).", "Of these, the runs added for the analysis of the shells (methods run: r²SCAN) used 21 vCPU-minutes.", "Of these, the runs added for the analysis of the Fermi level (methods run: r²SCAN) used 14 vCPU-minutes.", "A calculation may also rest on runs that weren't added for it."]}}